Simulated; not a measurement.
{"property": "nucleation of a metal on a surface: a small cluster, flat against heaped", "metal": "Nb", "atoms": 3, "substrate": "hydroxylated monoclinic HfO₂(-111), with 2.3 terminal OH and 2.3 bridging OH per nm²", "series": ["Nb clusters on hydroxylated monoclinic HfO₂(-111), with 2.3 terminal OH and 2.3 bridging OH per nm², by the number of atoms", "Clusters of 3 atoms on hydroxylated monoclinic HfO₂(-111), with 2.3 terminal OH and 2.3 bridging OH per nm², by the metal", "Clusters of 3 Nb atoms, by the substrate"], "slab": "The slab was cut from the bulk crystal, with 3 trilayers, of which the lowest is held. Water was split on it, at places that were sought with the learned potential PET-MAD and ranked in r²SCAN+rVV10. Its back has the same ending, which is held too. Its cell has 126 atoms. A terminal OH can lean over to bridge two Hf at almost no change of energy, so an adsorbate can move it. On the like face of ZrO₂ every OH is bridging.", "method": "Plane-wave PAW DFT, with a dipole correction, a 2×2 k-mesh and 0.03 eV of Gaussian smearing, from which the energies are extrapolated to none. r²SCAN+rVV10 (cutoff 570 eV) chose the structures. PBEsol (510 eV) and rev-vdW-DF2 (510 eV) relaxed those again wherever they give a value, with no wider search. All are on r²SCAN+rVV10's lattice. In the DFT code each final energy had a search for lower electronic states with collinear spins, which doesn't try every magnetic order. There is no spin–orbit, zero-point or thermal term, and no vibrations were calculated. The free atom is in each method's lowest state, which needn't be the real atom's.", "search": "The learned potentials PET-MAD-S v1.6.0 and PET-OMat-S v1.0.0 (with D3) and a third one relaxed 370 random, grown and altered starts, and any that split or came within 4.3 Å of its periodic image was dropped. r²SCAN+rVV10 at 450 eV on a 1×1 k-mesh shifted off Γ began to relax 21 of their low structures, and went on with 9, of which 5 had the full settings. A potential also chose some of the relaxations' steps, but every structure here ends on DFT's own forces (at most 0.06 eV/Å, or 0.08 in the other relaxed methods).", "definitions": "A cluster is heaped if an atom sits on top of others, or stands over 1.2 Å above one and clearly further from the slab, so an upright one counts. Any other is called flat, and can be tilted, puckered or even three-dimensional. Either may be a saddle. One under which a bond of the slab has parted counts apart, as reacted. Reactions, alloying and defects weren't searched for. But for their difference, the energies are of the lower of flat and heaped, and a positive binding is a gain.", "known_errors": "This method missed our own marks against measurements. In r²SCAN+rVV10, dimers' binding on metals had a median error of 47% (0.09 eV; always guessing the measured median gives 34%), too strong in 6 of 14, with the right sign in 10 of 11 changes over 0.1 eV. Lone atoms' binding, nearly all on metals, had a median error of 26% (0.53 eV; always guessing the measured median gives 15%), too strong in 21 of 26, with the right sign in 48 of 62 changes over 0.1 eV. Whether the flat cluster of six is the lower gave the observed wetting in 50 of 59 pairs, and wrongly said 'wets' in 9 and 'does not wet' in 0, while guessing that metals alone are wetted gets 50. No nitride, silica or passivated face was among these. A search of twice the effort from another seed, on 25 random pairs of this sort, ended over 0.1 eV lower for 8 of 129 structures and as much higher for 1 (by at most 1.2 eV, or 11% of that one's binding against free atoms). It found 6 forms that the first hadn't, and missed 3. With a denser mesh (and a metal one layer thicker) or a wider sheet, the binding per atom of 12 clusters of four against free atoms moved by at most 0.09 eV (2%). Heaped less flat moved by at most 0.11 eV (10% of its mean size), but for one case whose new search missed the lowest heap, by 2.0 eV.", "doubts": ["Some of these results are doubtful; see the notes after them."], "energies_eV": {"heaped less flat, for the whole cluster (positive if flat is lower)": {"r²SCAN+rVV10": 0.75, "rev-vdW-DF2": 0.73}, "binding per atom, against lone adatoms": {"r²SCAN+rVV10": 1.27, "rev-vdW-DF2": 1.66}, "binding of the last atom, against a lone adatom": {"r²SCAN+rVV10": 1.85, "rev-vdW-DF2": 2.31}, "energy per atom over the bulk metal": {"r²SCAN+rVV10": 2.7, "rev-vdW-DF2": 2.69}, "binding per atom, against free atoms": {"r²SCAN+rVV10": 4.06, "rev-vdW-DF2": 4.65}}, "agreement_on_the_sign": {"heaped less flat, for the whole cluster (positive if flat is lower)": "all 2 methods agree", "binding per atom, against lone adatoms": "all 2 methods agree"}, "changes_of_form": ["In PBEsol the flat cluster reacted with the surface.", "In PBEsol the heaped cluster reacted with the surface."], "reacted_over_the_lowest_intact_in_r²SCAN+rVV10_eV": -1.64, "structures_in_r²SCAN+rVV10": {"surface_cell_ang": [[11.87, 0.0], [-4.94, 11.03]], "flat": {"shape": "planar", "raised_atoms": 0, "distances_between_neighbours_ang": [2.32, 2.54, 2.63], "each_atom's_nearest_in_the_slab_ang": ["O 2.12", "O 2.11, O 2.17", "O 2.30, O 2.35"], "heights_over_the_clean_slab's_highest_atom_but_H_ang": [1.19, 0.49, 0.59], "largest_move_of_a_slab_atom_but_H_ang": 0.46, "bader_charge_e": 0.97, "atoms'_Hirshfeld_moments_muB": [0.1, 0.4, 0.4], "moment_of_the_cell_muB": 1.0, "highest_filled_and_lowest_empty_level_on_the_mesh_from_the_vacuum_eV": [-3.33, -2.72], "binding_within_the_cluster_lifted_off_and_frozen_eV": 6.82, "binding_of_that_frozen_cluster_to_the_slab_eV": 5.36, "distance_to_its_periodic_image_ang": 9.5, "atoms_from_its_middle_ang": ["Nb 0.92 0.90 0.43", "Nb -1.46 0.40 -0.27", "Nb 0.54 -1.30 -0.17"], "nearest_slab_atoms_ang": ["O -1.42 0.35 -2.37", "O 1.52 1.77 -1.40", "O -3.57 0.14 -0.75", "O 1.91 -3.08 -0.64", "O 1.03 -1.11 -2.45", "H 2.01 2.64 -1.08", "H -4.12 -0.65 -0.63", "H 2.76 -3.17 -0.20", "Hf -1.03 -1.74 -2.58", "Hf -0.49 2.34 -2.29", "Hf -3.50 0.79 -2.76", "O 0.16 -3.51 -2.69"]}, "heaped": {"shape": "planar", "raised_atoms": 1, "distances_between_neighbours_ang": [2.24, 2.35, 2.82], "each_atom's_nearest_in_the_slab_ang": ["O 3.34", "O 2.18, O 2.23", "O 2.18, O 2.22, O 2.39"], "heights_over_the_clean_slab's_highest_atom_but_H_ang": [2.09, 0.58, 0.37], "largest_move_of_a_slab_atom_but_H_ang": 1.33, "bader_charge_e": 0.83, "atoms'_Hirshfeld_moments_muB": [-0.3, 0.0, 0.9], "moment_of_the_cell_muB": 1.0, "highest_filled_and_lowest_empty_level_on_the_mesh_from_the_vacuum_eV": [-3.56, -2.52], "binding_within_the_cluster_lifted_off_and_frozen_eV": 6.75, "binding_of_that_frozen_cluster_to_the_slab_eV": 4.68, "distance_to_its_periodic_image_ang": 9.1, "atoms_from_its_middle_ang": ["Nb 0.09 0.54 1.08", "Nb -1.44 -0.09 -0.43", "Nb 1.35 -0.45 -0.64"], "nearest_slab_atoms_ang": ["O 1.70 1.42 -1.71", "O -3.18 1.12 -0.97", "O 2.43 -2.37 -0.91", "O -1.16 0.28 -2.61", "O 1.27 -1.16 -2.92", "H -3.47 1.94 -0.56", "H 2.17 2.24 -1.28", "H 3.06 -2.77 -0.30", "Hf -0.75 -1.83 -2.72", "Hf 2.57 0.41 -3.37", "Hf -3.23 0.68 -3.03", "Hf -0.23 2.19 -2.56", "H -4.27 -1.81 -1.07"]}, "reacted": {"shape": "planar", "distances_between_neighbours_ang": [2.4, 2.51, 2.65], "each_atom's_nearest_in_the_slab_ang": ["O 2.14", "H 1.91, O 1.99, O 2.14", "H 1.94, O 2.18"], "heights_over_the_clean_slab's_highest_atom_but_H_ang": [1.24, 0.54, 1.01], "slab_bonds_parted": {"H–O": 1}, "largest_move_of_a_slab_atom_but_H_ang": 1.36, "bader_charge_e": 1.77, "atoms'_Hirshfeld_moments_muB": [-0.2, 0.2, 0.9], "moment_of_the_cell_muB": 1.0, "highest_filled_and_lowest_empty_level_on_the_mesh_from_the_vacuum_eV": [-3.59, -2.62], "distance_to_its_periodic_image_ang": 9.7, "atoms_from_its_middle_ang": ["Nb 0.76 1.10 0.31", "Nb -1.46 0.18 -0.39", "Nb 0.70 -1.28 0.08"], "nearest_slab_atoms_ang": ["H -1.11 -1.30 0.77", "O -3.24 0.90 -0.92", "O 1.62 1.68 -1.56", "O -1.17 0.44 -2.49", "O 2.47 -2.17 -0.85", "H 2.15 2.54 -1.27", "H 3.21 -2.57 -0.38", "Hf -0.78 -1.64 -2.72", "O 1.23 -0.99 -2.90", "Hf -3.30 0.88 -2.88", "Hf -0.27 2.40 -2.52", "H -4.33 -1.49 -1.03"]}}, "lone_adatom": {"binding_against_the_free_atom_eV": {"r²SCAN+rVV10": 2.79, "PBEsol": 3.12, "rev-vdW-DF2": 2.99}, "in_r²SCAN+rVV10": {"each_atom's_nearest_in_the_slab_ang": ["O 2.08, O 2.23"], "heights_over_the_clean_slab's_highest_atom_but_H_ang": [0.4], "largest_move_of_a_slab_atom_but_H_ang": 0.54, "bader_charge_e": 0.59, "atoms'_Hirshfeld_moments_muB": [2.5], "moment_of_the_cell_muB": 3.0, "highest_filled_and_lowest_empty_level_on_the_mesh_from_the_vacuum_eV": [-3.36, -2.05]}}, "free_atom's_unpaired_electrons": {"r²SCAN+rVV10": 5.0, "PBEsol": 5.0, "rev-vdW-DF2": 5.0, "HSE06+D3(BJ)": 5.0}, "bulk_metal_cohesive_energy_eV": {"r²SCAN+rVV10": 6.76, "PBEsol": 7.7, "rev-vdW-DF2": 7.34}, "clean_slab_in_r²SCAN+rVV10": {"band_edges_from_the_vacuum_on_a_2x2_mesh_through_Gamma_eV": [-7.01, -2.15]}, "other_runs": "Those of the lone adatom, the clean slab and the other references are in this pair's record of two atoms, and each smaller cluster's in its own.", "notes_on_the_results": {"doubts": ["Under the flat cluster, a slab atom over 4.5 Å away moved by 1.7 Å, so its energy may include a change of the surface itself.", "With 2 and 3 Nb a reacted structure lies lower in r²SCAN+rVV10, so the intact ones that the energies use are only metastable.", "The program questioned the state or energy of the free atom in PBEsol (fractionally_occupied_shell) and the free atom in rev-vdW-DF2 (fractionally_occupied_shell)."]}, "run_times": ["relaxations with a learned potential, and not DFT, 4 runs (129 atoms): 1 to 25 s each on one shared H100.", "search for a cluster's structures on the learned potential PET-MAD-S v1.6.0 (129 atoms): 1,477 s on 8 vCPUs (AMD EPYC).", "search for a cluster's structures on the learned potential PET-OMat-S v1.0.0 (129 atoms): 1,179 s on 8 vCPUs (AMD EPYC).", "r²SCAN+rVV10 points of a first look at a cluster, in the DFT code, 14 runs (129 atoms): 18 to 34 s each on one H100.", "r²SCAN+rVV10 points of a first look at a cluster (first steps chosen on PET-MAD-S v1.6.0, corrected to them), in the DFT code, 3 runs (129 atoms): 34 to 45 s each on one H100.", "relaxation of a cluster on the slab, with no result as it stopped with an error: 8 s on one H100.", "r²SCAN+rVV10 points of a first look at a cluster (first steps chosen on PET-OMat-S v1.0.0, corrected to them), in the DFT code (129 atoms): 2,443 s on 8 vCPUs (Intel Xeon 6975P-C).", "r²SCAN+rVV10 points of a first look at a cluster (first steps chosen on PET-OMat-S v1.0.0, corrected to them), in the DFT code, 3 runs (129 atoms): 28 to 37 s each on one H100.", "r²SCAN+rVV10 points that relax a cluster, in the DFT code, 8 runs (129 atoms): 20 to 51 s each on one H100.", "r²SCAN+rVV10 points that relax a cluster (first steps chosen on PET-OMat-S v1.0.0, corrected to them), in the DFT code (129 atoms): 58 s on one H100.", "r²SCAN+rVV10 points that relax a cluster, with the search for lower states, in the DFT code, 5 runs (129 atoms): 78 to 144 s each on one H100.", "PBEsol points that relax a cluster, with the search for lower states, in the DFT code, 4 runs (129 atoms): 29 to 111 s each on one H100.", "rev-vdW-DF2 points that relax a cluster, with the search for lower states, in the DFT code, 2 runs (129 atoms): 57 to 84 s each on one H100.", "r²SCAN+rVV10 single points of a cluster lifted off its slab, with the search for lower states, in the DFT code, 2 runs (3 atoms): 15 to 18 s each on one H100."]}